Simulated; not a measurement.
{"what": "One H atom of 5 eV hits bare amorphous Al₂O₃, along the normal, as an ion from a plasma would", "aimed_at": "point 1 of an evenly scattered sequence", "series": "Other records change one of the energy, the projectile, the angle, the aim and the surface.", "method": "Born–Oppenheimer dynamics on r²SCAN forces from plane-wave PAW DFT in VASP, at a cutoff of 400 eV, with the PAW files Al_GW, O_GW_new and H_GW, the Γ point, Gaussian smearing of 0.08 eV and no dipole correction. Our script moved the atoms by velocity Verlet, with a varying time step. The slab was relaxed in r²SCAN, to forces of 0.03 eV/Å, and starts at rest, with no thermal or zero-point motion. The H arrives as a neutral atom with 5 eV far from the surface, and stands for an ion that has been neutralised on its way in. It starts spin-polarised, and the total spin is free to change. The atoms at the slab's back are on weak springs, with friction and a mass of at least 16 daltons, so that they take up the shock as a deep solid would. Atoms over 6.0 Å to the side of the first contact have a weaker friction, which takes up what would have spread sideways, unless the projectile has touched them or they're off their sites. Spin-polarised states are tried as atoms come loose. They're also tried every 70 steps while a bond is broken. From 19 fs on, up to 32 more trials come every four steps while a recoil of B, C, N, O, S, Se, Mo or W that has been torn from its bonds has no moment, or has come back with a high spin (when a lower one is tried), and up to 20 of them every ten steps while a bond is broken and there's no spin. A torn recoil counts as loose. If a trial's state is lower, and the atom or group that gains the moment is loose, that gets the difference back as motion, having been pulled back by too high a state. Otherwise the difference is lost. Whatever comes clear of the slab is taken out of the cell, and its energy is corrected for the rest of its way by calculating it and the slab apart. The run ends 60 fs after the last atom had 1 eV or was on its way out, or at a limit of time or steps. It goes on for up to 510 fs after the hardest collision while a halogen, or a projectile heavier than He, is driven in and most of the energy is potential, since it may then rebound. If a bond has changed, an atom other than H is over 2 Å from its place, or the slab has gained or lost an atom, it's then relaxed with its back held, which is a sudden quench.", "surface": "The slab was cut from a glass that the learned potential PET-MAD-S 1.6 quenched from the melt, and that r²SCAN+rVV10 relaxed to zero stress. Its lower part is held, and carries three split water molecules. That potential placed the water, and annealed the slab, and r²SCAN+rVV10 then chose among several forms. This is one patch of 1.1 nm² of one glass, whose sites differ from each other and from other patches'. For this impact it was repeated sideways, to 2 times the area. The cell is Al₇₂O₁₁₄H₁₂, over 222 Å², and 10.1 Å thick. Here only 60 atoms count as its back, and the rest are free.", "known_errors": "This is one trajectory, and no yield or mean. The first collision changes smoothly with the aim and the energy, but what leaves and what damage stays can change wholly with a shift of a few tenths of an Å, as a real surface's vibrations would bring. The surface is undamaged, where one under a plasma is soon disordered. The electrons stay in their ground state, so an ion's neutralisation energy and any heating of the electrons are left out. Along the part of its path that lies no more than 1 Å outside the slab, Lindhard and Scharff's formula puts the projectile's loss to them at 0.5 eV (9% of its energy), which is only a rough guide for so slow an atom, and ignores the slab's gap, which should lessen it. The usual cells' sizes and frictions were tested with the learned potential NEP89 and a ZBL repulsion, on 780 impacts of Ar at 25 to 75 eV on 13 surfaces, against cells of about 800 to 1,500 atoms, which for the amorphous ones were wider but no deeper. The projectile's fate was the same in 97%, and the energy that it kept differed by a mean 0.4% of the impact's. Where either cell lost an atom off its top, both lost as many in about 70%. The counts of broken bonds differed by 28% of their mean. This sort of impact hasn't been checked against measurements.", "depths": "Depths count down from the host's top, which is the highest atom of its own elements in the slab at rest, outside any loose molecule, and are negative above that. Bonds are judged by distance.", "first_atoms_near_the_line_of_flight_in_r²SCAN": [{"atom": "O", "depth_Å": 0.64, "off_the_line_by_Å": 0.79, "bonded_to": "3 Al", "its_shortest_bond_Å": 1.7, "Bader_charge_e": -1.64}, {"atom": "Al", "depth_Å": 1.16, "off_the_line_by_Å": 0.88, "bonded_to": "4 O", "its_shortest_bond_Å": 1.69, "Bader_charge_e": 2.46}, {"atom": "O", "depth_Å": 1.85, "off_the_line_by_Å": 1.96, "bonded_to": "3 Al", "its_shortest_bond_Å": 1.75, "Bader_charge_e": -1.66}, {"atom": "O", "depth_Å": 2.64, "off_the_line_by_Å": 1.13, "bonded_to": "3 Al", "its_shortest_bond_Å": 1.78, "Bader_charge_e": -1.68}], "outcome_in_r²SCAN": "The H is reflected, and keeps 3.72 eV (74.5% of its energy). Nothing else leaves within 86 fs. No bond is left broken or new.", "the_trajectory_in_r²SCAN": {"fs": 86, "steps": 101, "the_projectile's_greatest_depth_Å": 0.34, "its_closest_approaches_Å": {"Al": 1.2, "O": 0.95}, "what_came_clear": [{"what": "H", "through": "the top", "clear_after_fs": 24, "kinetic_energy_far_away_eV": 3.72, "degrees_from_the_normal": 54, "turned_by_degrees": 126, "cost_of_the_rest_of_its_way_when_taken_out_eV": 0.03}], "greatest_kinetic_energy_of_one_of_the_slab's_atoms_eV": {"Al": {"in_the_trajectory": 0.38, "from_a_head-on_collision_of_two_free_atoms": 0.69}, "O": {"in_the_trajectory": 0.34, "from_a_head-on_collision_of_two_free_atoms": 1.12}}, "where_the_energy_is_at_the_end_eV": {"the_motion_of_all_that_left": 3.72, "the_motion_of_all_that_stayed": 0.59, "potential_energy": 0.72, "taken_up_by_friction": 0.02, "lost_by_the_total's_error": -0.07}, "some_steps": {"columns": ["fs", "the projectile's depth, Å", "its kinetic energy, eV", "its nearest atom, Å", "the slab's kinetic energy, eV", "the potential energy, eV"], "rows": [[0.3, -2.06, 5.03, "O 2.82", 0.0, -0.03], [2.3, -1.43, 5.04, "O 2.22", 0.0, -0.04], [4.3, -0.8, 4.9, "O 1.65", 0.0, 0.11], [6.4, -0.19, 4.08, "O 1.18", 0.02, 0.9], [9.1, 0.33, 0.55, "O 0.95", 0.3, 4.17], [10.1, 0.33, 1.19, "O 0.97", 0.54, 3.27], [12.9, 0.02, 3.6, "O 1.36", 0.82, 0.57], [15.3, -0.33, 3.72, "O 1.92", 0.62, 0.66], [17.7, -0.69, 3.76, "O 2.18", 0.4, 0.84], [20.0, -1.06, 3.77, "O 2.42", 0.31, 0.92], [22.3, -1.43, 3.76, "O 2.78", 0.35, 0.88], [65.2, null, null, null, 0.78, 0.49]]}}, "the_hardest_collision": {"about": "The step with the greatest force on the projectile, before anything had left. Its potential energy counts from the slab at rest and the projectile far away, and is a single point in each method on r²SCAN's structures.", "fs": 9.1, "depth_Å": 0.33, "nearest_atom": "O", "distance_Å": 0.95, "r²SCAN_force_eV_per_Å": 13.5, "the_projectile's_kinetic_energy_eV": 0.55, "potential_energy_eV": {"r²SCAN": 4.17, "r²SCAN+rVV10": 4.13, "PBEsol": 3.97, "RPBE": 4.39}, "the_methods'_spread": "0.42 eV, which is 8% of the impact's energy"}, "starting_structure": {"about": "36 atoms at and beneath the first contact, relaxed in r²SCAN. All places are in Cartesian Å, with x and y from the aim, and z from the host's top. The line of flight crosses x = y = 0 at z = 2.01.", "cell": [[10.29, 10.699, 0.0], [-10.437, 10.699, 0.0], [0.0, 0.0, 24.1]], "r²SCAN_gap_on_these_k-points_eV": 4.3, "atoms": ["O 0.27 3.35 0.00", "Al 1.85 3.52 -0.49", "O 0.19 0.77 -0.64", "O 0.17 -2.50 -0.84", "Al -0.78 2.26 -0.93", "Al 0.23 -0.84 -1.16", "O -2.41 1.19 -1.18", "O -2.06 3.61 -1.22", "O 4.82 0.41 -1.23", "O 2.57 2.11 -1.27", "O -2.15 -4.29 -1.46", "O -3.50 -1.66 -1.58", "Al 4.25 1.92 -1.69", "Al -3.38 2.59 -1.72", "O 1.86 -0.60 -1.85", "Al -0.64 -3.52 -1.92", "Al 1.38 1.15 -2.18", "Al -2.57 -0.20 -2.24", "O 2.71 -3.84 -2.51", "Al 2.47 -2.09 -2.54", "O 0.04 2.35 -2.57", "O -0.90 -0.68 -2.64", "O 4.22 -1.97 -2.85", "O -3.92 0.02 -3.39", "O -3.30 2.49 -3.44", "O 1.99 3.90 -3.51", "O -1.23 -3.11 -3.60", "O 1.29 -2.09 -3.89", "Al -0.39 -1.63 -4.06", "O 1.67 1.14 -4.08", "Al 0.45 2.56 -4.30", "O -1.22 2.08 -4.96", "Al 2.84 0.54 -5.31", "O -0.87 -0.90 -5.54", "O 2.68 -1.15 -5.85", "Al -1.61 0.70 -5.96"]}, "run_times": ["r²SCAN relaxation in VASP (198 atoms): 1,789 s on 32 vCPUs (AMD EPYC).", "single points of a free atom or molecule in VASP, in several spin states (r²SCAN) (1 atoms): 30 s on 16 vCPUs (AMD EPYC).", "a leg of a r²SCAN trajectory in VASP, 4 runs (199 atoms): 2,392 to 7,524 s each on 32 vCPUs (AMD EPYC).", "single points in VASP (r²SCAN, r²SCAN+rVV10, PBEsol, RPBE), 2 runs (198 to 199 atoms): 621 to 952 s each on 32 vCPUs (AMD EPYC).", "single points of a free atom or molecule in VASP, in several spin states (r²SCAN, r²SCAN+rVV10, PBEsol, RPBE) (1 atoms): 65 s on 16 vCPUs (AMD EPYC).", "r²SCAN single point in VASP, with Bader's charges by critic2 (198 atoms): 412 s on 32 vCPUs (AMD EPYC)."]}